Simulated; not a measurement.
{"reaction": "InCp + CH3CH2OH → In(CH3CH2O) + CpH", "what": "Protolysis in the gas: the CH3CH2O of CH3CH2OH takes the place of Cp on In, and that leaves with its H.", "abbreviations": {"CpH": "cyclopentadiene, C5H6", "Cp": "cyclopentadienyl, C5H5"}, "about": "One reaction of two uncharged molecules in the gas. The first is a precursor for atomic layer or chemical vapour deposition, a fragment of one or the product of its earlier exchanges, and the other a co-reactant, etchant, by-product or radical that it may meet. Such reactions run where doses overlap, and are only analogues of those on a surface. The reaction was listed by rule, so the same pair may react faster in another way, and its molecules may never have been made. Each is taken as a monomer, though some, such as BH3 and many of Al's, dimerise. Formulas show which atoms are joined, and no multiple bonds.", "method": {"program": "PySCF 2.15.1, in Gaussian basis sets with density fitting. Elements beyond Kr have scalar-relativistic core potentials, and lighter ones no relativity.", "search": "The learned potential OrbMol-v2 searched each molecule's shapes, conformers and spins. It sought the path from random guesses with the bonds half made, and by drawing the free molecules together, and followed each saddle down on both sides. Isomers of one complex are taken to interconvert freely.", "structures": "The lowest few forms of each molecule and the lowest path's saddles were relaxed in ωB97X-D3(BJ), in def2-TZVP with def2-SVP on C and H. So were that path's intermediates, and the reactants' complex and the deepest one where the potential binds them by over 34 kJ/mol, in one whole spin. That functional also gave the harmonic vibrations (by finite differences), the dipoles, the Mayer bond orders and the Hirshfeld charges, whose free atoms are spherical, spin-restricted Hartree–Fock ones.", "energies": "Single points on those structures in def2-TZVPD, with no counterpoise correction. ωB97M-V is the main method, and each molecule has the spin that is lowest in it. Open shells are unrestricted, and so is a singlet saddle, pair's complex or molecule with a partly filled d shell, where ωB97X-D3(BJ) finds that lower. Those states were tested for stability only in that functional, from which the others start. The d⁰ molecules of Cr, Ru and Os were tested too, unless a doubt says otherwise, but are taken as open shells only where all four functionals prefer that by 8 kJ/mol or more, since exact exchange favours it. Other singlet molecules are restricted and untested. r²SCAN has no exact exchange, and usually puts barriers too low. Spin–orbit coupling is left out, but for the levels of free O, OH and halogen atoms, which are from separate first-order PBE0 runs in our DFT code.", "CCSD(T)": "On restricted Hartree–Fock orbitals with a frozen core, in def2-TZVPP, plus MP2's change on going to def2-QZVPP. It isn't extrapolated to a complete basis. Transition metals' outer s and p shells, and the d shells of Ga to Br and In to I, are correlated in these valence bases with no counterpoise correction, which overbinds their saddles and complexes (by up to 26 kJ/mol, or 39%, in a few tests in MP2).", "thermal_terms": "Ideal gases at 1 bar, of rigid rotors with unscaled harmonic vibrations, each in one conformer. The entropy of modes under about 100 cm⁻¹ is damped by Grimme's formula. All the methods share these terms.", "rates": "Transition-state theory from the free reactants over each saddle, with Eckart's tunnelling. That is in series with their meeting, as hard spheres 5 Å across, and with the products' parting, by detailed balance with such a meeting (or for a single product, with its falling apart at kT/h). They're forward rates, in the limit of high pressure, with any complex in a steady state. An error of 10 kJ/mol changes one eightfold at 300 °C. The shared entropies' error can be tenfold too, and isn't in the spread."}, "known_errors": ["Against measurements on small molecules, ωB97M-V missed three of our five marks. Its reaction enthalpies are off by 7 kJ/mol on average (8%) in 27 cases with no transition metal, which passed, and by 20 (24%) in 14 with one, which missed. Its 16 rates of abstraction are off threefold on average, which passed. Its 12 other rates are off twentyfold, and their changes between like cases by 106%, which missed. The worst are its only two of transition metals: Ti(NMe2)4 with NH3 is ten million times too slow, for no known reason, and Fe(CO)4 with H2, which changes spin, 20,000 times too fast. Its 20 activation energies are off by 7 kJ/mol (42%), which missed. In that order CCSD(T), which lacks that Ti case, is off by 6%, 16%, elevenfold, eightfold and 21%. Four more cases have no calculated rate. Nearly all the rates are of silanes and germanes, and none is of Mo, W, Ru, Rh or Ir, nor of an exchange between centres, a silylation, an addition to an oxo or a transfer of O.", "In 47 random cases with a rate, most of them small, a separate search from other random starts gave one over ten times higher in 1 (2%), by 300,000 times, and over ten times lower in 2.", "DFT refines only the potential's lowest saddle for a stage, unless that fails. "], "molecules": {"InCp": {"spin": "singlet", "reacting_bonds": ["In–C 2.59 Å, order 0.27; summed over that group's 5 donor atoms, 1.35"], "charges_e": ["In +0.23"], "dipole_D": 0.81, "symmetry_number": 5}, "CH3CH2OH": {"spin": "singlet", "reacting_bonds": ["H–O 0.96 Å, order 0.98"], "dipole_D": 1.66, "symmetry_number": 1}, "In(CH3CH2O)": {"spin": "singlet", "reacting_bonds": ["In–O 2.02 Å, order 0.85"], "charges_e": ["In +0.34"], "dipole_D": 1.59, "symmetry_number": 1}, "CpH": {"spin": "singlet", "reacting_bonds": ["H–C 1.11 Å, order 0.92"], "dipole_D": 0.49, "symmetry_number": 2}}, "reaction_enthalpy_at_298_K_kJ_mol": {"ωB97M-V": 69.0, "PW6B95-D3(BJ)": 76.6, "PBE0-D3(BJ)": 72.8, "r²SCAN-D4": 69.5, "CCSD(T)": 74.3, "range": "7.6 kJ/mol, 10% of their mean size", "signs": "agree"}, "of_which_zero_point_kJ_mol": -2.7, "reaction_entropy_at_298_K_J_mol_K": 18.8, "ωB97M-V_reaction_free_energy_at_1_bar_kJ_mol": {"100 °C": 62.5, "200 °C": 61.5, "300 °C": 60.7, "400 °C": 60.1}, "paths": [{"whole_spin": "singlet", "tries": 144, "path": "The lowest found. A lower one may exist.", "stages": [{"saddle_between": "the reactants' complex and the products' complex, by descents on the potential, whose saddle is like this one", "imaginary_mode_cm-1": "1029i", "enthalpy_over_the_free_reactants_at_298_K_kJ_mol": {"ωB97M-V": 61.9, "PW6B95-D3(BJ)": 66.2, "PBE0-D3(BJ)": 48.3, "r²SCAN-D4": 37.4, "CCSD(T)": 63.7, "range": "28.8 kJ/mol, 52% of their mean size", "signs": "agree"}, "of_which_zero_point_kJ_mol": -10.4, "entropy_at_298_K_J_mol_K": -147.4, "parting": ["In–C 2.85 Å, order 0.18; summed over that group's 5 donor atoms, 0.51", "H–O 1.33 Å, order 0.32"], "forming": ["In–O 2.16 Å, order 0.50", "H–C 1.31 Å, order 0.58"], "charge_on_the_first_reactants_atoms_e": 0.12, "structure_Å": "In 0.00 0.00 0.00; C -1.65 0.35 -2.95; H -2.49 -0.29 -3.21; C -0.29 0.21 -3.47; H -0.07 -0.21 -4.46; C 0.46 1.32 -2.91; H 1.51 1.55 -3.13; C -0.34 1.99 -2.01; H -0.05 2.86 -1.41; C -1.66 1.38 -2.03; H -2.52 1.70 -1.44; C 0.68 -3.80 -2.01; H 0.12 -4.75 -2.06; H 1.49 -3.91 -1.28; H 1.13 -3.60 -3.00; C -0.24 -2.65 -1.62; H -1.08 -2.57 -2.34; H -0.71 -2.87 -0.64; O 0.46 -1.42 -1.56; H 0.14 -0.69 -2.63"}]}], "rates": {"°C": [100, 200, 300, 400], "log10_rate_constant_cm3_per_molecule_and_s": {"ωB97M-V": [-22.9, -21.0, -19.8, -18.9], "PW6B95-D3(BJ)": [-23.5, -21.5, -20.2, -19.3], "PBE0-D3(BJ)": [-21.0, -19.5, -18.6, -17.9], "r²SCAN-D4": [-19.5, -18.3, -17.6, -17.0], "CCSD(T)": [-23.2, -21.2, -20.0, -19.1], "range": [4.0, 3.2, 2.6, 2.3]}, "ωB97M-V_log10_chance_per_collision": [-13.5, -11.7, -10.5, -9.6], "ωB97M-V_limited_at_300_°C_by": "a saddle", "ωB97M-V_tunnelling_factor_at_the_highest_saddle": [1.0, 1.0, 1.0, 1.0]}, "run_times": ["search over shapes, conformers and spins, with the learned potential OrbMol-v2, 4 runs (9 to 11 atoms): 20 to 26 s each on 4 vCPUs (AMD EPYC, Intel Xeon).", "ωB97X-D3(BJ) relaxations and vibrations, and single points in four functionals, in PySCF, 4 runs (9 to 11 atoms): 112 to 349 s each on 4 vCPUs (AMD EPYC, Intel Xeon).", "search for a reaction's path, with the learned potential OrbMol-v2, 2 runs (20 atoms): 534 to 626 s each on 16 vCPUs (AMD EPYC).", "ωB97X-D3(BJ) saddle search and vibrations, and single points in four functionals, in PySCF (20 atoms): 1,089 s on 8 vCPUs (Intel Xeon).", "CCSD(T) in a triple-zeta basis, and MP2 in that and a quadruple-zeta one, in PySCF (20 atoms): 4,208 s on 32 vCPUs (AMD EPYC).", "CCSD(T) in a triple-zeta basis, and MP2 in that and a quadruple-zeta one, in PySCF (11 atoms): 624 s on 16 vCPUs (Intel Xeon).", "CCSD(T) in a triple-zeta basis, and MP2 in that and a quadruple-zeta one, in PySCF (9 atoms): 73 s on 4 vCPUs (Intel Xeon).", "CCSD(T) in a triple-zeta basis, and MP2 in that and a quadruple-zeta one, in PySCF, 2 runs (9 to 11 atoms): 154 to 295 s each on 8 vCPUs (AMD EPYC)."]}